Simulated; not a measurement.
{"formula": "Ba4ZnGa3", "space_group": "Pmm2", "property": "plasma frequency and Fermi velocity", "method": {"name": "r²SCAN", "program": "The DFT code and BoltzTraP2 26.3.1", "known_error": "In our tests on 28 metals, its plasma frequencies missed the measured ones by 13% in the median and were mostly too high, most of all in the magnets Fe and FeSn, at 1.7 and 2.6 times the measured."}, "notes": ["BoltzTraP2 interpolated the bands from 350 irreducible k-points. The sums over the Fermi surface are at 300 K, without spin–orbit coupling. The plasma frequency is Drude's, unscreened. All electrons are taken to have one mean free path λ, which isn't calculated. Correlations that make electrons heavier are left out.", "These are the figures of the magnetic order that is given, and can change much with that order."], "caution": "The crystal's structure or ground state is in some doubt; see the notes after the results.", "values": {"plasma_frequency_eV": 2.57, "rms_fermi_velocity_1e5_m_per_s": 3.38, "resistivity_times_mean_free_path_1e-16_ohm_m2": 27.0, "lowest_plasma_frequency_eV": 1.59, "highest_plasma_frequency_eV": 3.64, "resistivity_times_mean_free_path_along_best_axis_1e-16_ohm_m2": 14.2, "resistivity_times_mean_free_path_along_worst_axis_1e-16_ohm_m2": 60.4, "spin_polarisation_of_current_percent": -26}, "structure": {"cell": {"a": 5.377, "b": 4.606, "c": 11.166}, "sites": [["Ba", "1a", 0, 0, 0], ["Ba", "1b", 0, 0.5, 0.2972], ["Ba", "1c", 0.5, 0, 0.5026], ["Ba", "1d", 0.5, 0.5, 0.7976], ["Zn", "1a", 0, 0, 0.6884], ["Ga", "1b", 0, 0.5, 0.6074], ["Ga", "1c", 0.5, 0, 0.1993], ["Ga", "1d", 0.5, 0.5, 0.0999]], "relaxed_in": "r²SCAN", "starting_structure": "a guess, made by putting other elements into a known structure and scaling its cell"}, "ground_state": {"method": "r²SCAN", "program": "dft", "energy_above_hull_meV_per_atom": 31, "magnetic_order": "ferromagnetic", "kind_of_order_is_decided_in_this_method": false}, "notes_on_the_results": {"notes": ["The plasma frequency is 3.64 eV along b, 1.99 along a and 1.59 along c, with a root mean square of 2.57.", "The resistivity times λ is 14.2 × 10⁻¹⁶ Ω m² along b, 41.4 along a and 60.4 along c, with a harmonic mean of 27.0.", "The mean plasma frequency is 1.56 eV for the majority spin and 2.04 eV for the minority spin, which add in squares. In these sums the two spins have 0.36 and 0.40 states per eV and atom, with root-mean-square velocities of 2.98 and 3.72 × 10⁵ m/s. With one relaxation time, the current's spin polarisation is 26%, in favour of the minority spin.", "The remaining notes are on the crystal's structure and ground state.", "The crystal's relaxation moved far from the starting structure.", "The magnetic order is undecided, since the lowest states are too close to rank with confidence. DFT often gives a metal weak moments that the real one lacks, so this one's may not be real."]}, "run_times": {"this_property": ["r²SCAN single point with band energies, 5 runs (8 atoms, 336 k-points, spin-polarised): from 32 s (bands at 350 k-points) to 67 s (bands at 140 k-points) on 16 vCPUs, summing to 4.3 min.", "BoltzTraP2, band interpolation and Boltzmann transport, 3 runs (8 atoms, 10 bands): from 3 s (56 irreducible k-points) to 6 s (350 irreducible k-points) on 4 vCPUs (AMD EPYC), summing to 12 s.", "Together these used 69 vCPU-minutes."]}}